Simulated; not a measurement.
{"property": "nucleation of a metal on a surface: a small cluster, flat against heaped", "metal": "Nb", "atoms": 4, "substrate": "bare MgO(100)", "series": ["Nb clusters on bare MgO(100), by the number of atoms", "Clusters of 4 atoms on bare MgO(100), by the metal", "Clusters of 4 Nb atoms, by the substrate"], "slab": "The slab was cut from the bulk crystal, with 3 planes, of which the lowest is held. Its back is bare and relaxed. Its cell has 96 atoms.", "method": "Plane-wave PAW DFT, with a dipole correction, a 2×2 k-mesh shifted off Γ and 0.03 eV of Gaussian smearing, from which the energies are extrapolated to none. r²SCAN+rVV10 (cutoff 570 eV) chose the structures. PBEsol (510 eV) and rev-vdW-DF2 (510 eV) relaxed those again wherever they give a value, with no wider search. All are on r²SCAN+rVV10's lattice. HSE06+D3(BJ) (510 eV) gives single points on r²SCAN+rVV10's structures. In the DFT code each final energy had a search for lower electronic states with collinear spins, which doesn't try every magnetic order. There is no spin–orbit, zero-point or thermal term, and no vibrations were calculated. The free atom is in each method's lowest state, which needn't be the real atom's.", "search": "The learned potentials PET-MAD-S v1.6.0 and PET-OMat-S v1.0.0 (with D3) and a third one relaxed 450 random, grown and altered starts, and any that split or came within 4.3 Å of its periodic image was dropped. r²SCAN+rVV10 at 450 eV on a 1×1 k-mesh shifted off Γ began to relax 13 of their low structures, and went on with 6, of which 2 had the full settings. A potential also chose some of the relaxations' steps, but every structure here ends on DFT's own forces (at most 0.06 eV/Å, or 0.08 in the other relaxed methods).", "definitions": "A cluster is heaped if an atom sits on top of others, or stands over 1.2 Å above one and clearly further from the slab, so an upright one counts. Any other is called flat, and can be tilted, puckered or even three-dimensional. Either may be a saddle. One under which a bond of the slab has parted counts apart, as reacted. Reactions, alloying and defects weren't searched for. But for their difference, the energies are of the lower of flat and heaped, and a positive binding is a gain.", "known_errors": "This method missed our own marks against measurements. In r²SCAN+rVV10, dimers' binding on metals had a median error of 47% (0.09 eV; always guessing the measured median gives 34%), too strong in 6 of 14, with the right sign in 10 of 11 changes over 0.1 eV. Lone atoms' binding, nearly all on metals, had a median error of 26% (0.53 eV; always guessing the measured median gives 15%), too strong in 21 of 26, with the right sign in 48 of 62 changes over 0.1 eV. Whether the flat cluster of six is the lower gave the observed wetting in 50 of 59 pairs, and wrongly said 'wets' in 9 and 'does not wet' in 0, while guessing that metals alone are wetted gets 50. No nitride, silica or passivated face was among these. A search of twice the effort from another seed, on 25 random pairs of this sort, ended over 0.1 eV lower for 8 of 129 structures and as much higher for 1 (by at most 1.2 eV, or 11% of that one's binding against free atoms). It found 6 forms that the first hadn't, and missed 3. With a denser mesh (and a metal one layer thicker) or a wider sheet, the binding per atom of 12 clusters of four against free atoms moved by at most 0.09 eV (2%). Heaped less flat moved by at most 0.11 eV (10% of its mean size), but for one case whose new search missed the lowest heap, by 2.0 eV.", "doubts": ["Some of these results are doubtful; see the notes after them."], "energies_eV": {"heaped less flat, for the whole cluster (positive if flat is lower)": {"r²SCAN+rVV10": 1.45, "PBEsol": 1.52, "rev-vdW-DF2": 1.27, "HSE06+D3(BJ)": 1.71}, "binding per atom, against lone adatoms": {"r²SCAN+rVV10": 2.44, "PBEsol": 3.27, "rev-vdW-DF2": 3.05, "HSE06+D3(BJ)": 2.38}, "binding of the last atom, against a lone adatom": {"r²SCAN+rVV10": 4.26, "PBEsol": 5.25, "rev-vdW-DF2": 4.87}, "energy per atom over the bulk metal": {"r²SCAN+rVV10": 2.66, "PBEsol": 2.7, "rev-vdW-DF2": 2.64}, "binding per atom, against free atoms": {"r²SCAN+rVV10": 4.1, "PBEsol": 5.0, "rev-vdW-DF2": 4.7, "HSE06+D3(BJ)": 4.2}, "binding against two clusters, of 2 and 2 atoms": {"r²SCAN+rVV10": 3.61, "PBEsol": 3.92, "rev-vdW-DF2": 3.51, "HSE06+D3(BJ)": 3.47}}, "agreement_on_the_sign": {"heaped less flat, for the whole cluster (positive if flat is lower)": "all 4 methods agree", "binding per atom, against lone adatoms": "all 4 methods agree"}, "structures_in_r²SCAN+rVV10": {"surface_cell_ang": [[11.87, 0.0], [0.0, 11.87]], "flat": {"shape": "planar", "raised_atoms": 0, "distances_between_neighbours_ang": [2.4, 2.4, 2.4, 2.4, 2.77], "each_atom's_nearest_in_the_slab_ang": ["O 2.28", "O 2.21", "O 2.20", "O 2.28"], "heights_over_the_clean_slab's_highest_atom_but_H_ang": [2.27, 2.21, 2.21, 2.27], "largest_move_of_a_slab_atom_but_H_ang": 0.13, "bader_charge_e": -0.11, "atoms'_Hirshfeld_moments_muB": [0.2, 0.7, 0.7, 0.2], "moment_of_the_cell_muB": 2.0, "highest_filled_and_lowest_empty_level_on_the_mesh_from_the_vacuum_eV": [-3.56, -2.87], "binding_within_the_cluster_lifted_off_and_frozen_eV": 11.55, "binding_of_that_frozen_cluster_to_the_slab_eV": 4.85, "distance_to_its_periodic_image_ang": 9.5, "atoms_from_its_middle_ang": ["Nb -0.98 -0.98 0.03", "Nb 1.39 -1.38 -0.03", "Nb -1.39 1.38 -0.03", "Nb 0.98 0.98 0.03"], "nearest_slab_atoms_ang": ["O -1.55 1.55 -2.22", "O 1.55 -1.55 -2.22", "O 1.48 1.48 -2.13", "O -1.48 -1.48 -2.13", "Mg 0.00 0.00 -2.37", "Mg -3.06 0.01 -2.18", "Mg 3.06 -0.01 -2.18", "Mg -0.01 3.06 -2.18", "Mg 0.01 -3.06 -2.18", "Mg -3.02 3.03 -2.28", "Mg 3.02 -3.03 -2.28"]}, "heaped": {"shape": "three-dimensional", "raised_atoms": 1, "distances_between_neighbours_ang": [2.35, 2.45, 2.55, 2.61, 2.64, 2.69], "each_atom's_nearest_in_the_slab_ang": ["O 2.16", "O 2.12", "Mg 3.10, O 3.54", "O 4.71"], "heights_over_the_clean_slab's_highest_atom_but_H_ang": [2.27, 2.27, 3.09, 4.6], "largest_move_of_a_slab_atom_but_H_ang": 0.19, "bader_charge_e": -0.05, "atoms'_Hirshfeld_moments_muB": [-0.1, 0.7, 0.1, 1.2], "moment_of_the_cell_muB": 2.0, "highest_filled_and_lowest_empty_level_on_the_mesh_from_the_vacuum_eV": [-3.42, -2.75], "binding_within_the_cluster_lifted_off_and_frozen_eV": 11.85, "binding_of_that_frozen_cluster_to_the_slab_eV": 3.09, "distance_to_its_periodic_image_ang": 9.4, "atoms_from_its_middle_ang": ["Nb 1.17 -0.64 -0.78", "Nb -1.28 -0.59 -0.79", "Nb 0.08 1.52 0.03", "Nb 0.03 -0.29 1.54"], "nearest_slab_atoms_ang": ["O -1.62 -0.59 -2.88", "O 1.47 -0.61 -2.93", "Mg -0.07 1.03 -3.02", "Mg -0.08 -2.22 -3.03", "Mg 2.95 -2.13 -3.12", "Mg 2.94 0.95 -3.06", "Mg -3.10 0.96 -3.08", "Mg -3.10 -2.13 -3.10"]}}, "states_in_HSE06+D3(BJ)": {"flat": {"moment_of_the_cell_muB": 2.0, "highest_filled_and_lowest_empty_level_on_the_mesh_from_the_vacuum_eV": [-3.69, -2.67]}, "heaped": {"moment_of_the_cell_muB": 2.0, "highest_filled_and_lowest_empty_level_on_the_mesh_from_the_vacuum_eV": [-3.39, -2.57]}, "clean slab": {"band_edges_from_the_vacuum_on_a_2x2_mesh_through_Gamma_eV": [-6.11, -1.22]}, "D3's_part_of_heaped_less_flat_which_can_jump_with_coordination_eV": 0.56}, "lone_adatom": {"binding_against_the_free_atom_eV": {"r²SCAN+rVV10": 1.66, "PBEsol": 1.74, "rev-vdW-DF2": 1.65, "HSE06+D3(BJ)": 1.82}, "in_r²SCAN+rVV10": {"each_atom's_nearest_in_the_slab_ang": ["O 2.21"], "heights_over_the_clean_slab's_highest_atom_but_H_ang": [2.29], "largest_move_of_a_slab_atom_but_H_ang": 0.08, "bader_charge_e": -0.03, "atoms'_Hirshfeld_moments_muB": [4.3], "moment_of_the_cell_muB": 5.0, "highest_filled_and_lowest_empty_level_on_the_mesh_from_the_vacuum_eV": [-3.16, -1.7]}}, "free_atom's_unpaired_electrons": {"r²SCAN+rVV10": 5.0, "PBEsol": 5.0, "rev-vdW-DF2": 5.0, "HSE06+D3(BJ)": 5.0}, "bulk_metal_cohesive_energy_eV": {"r²SCAN+rVV10": 6.76, "PBEsol": 7.7, "rev-vdW-DF2": 7.34}, "clean_slab_in_r²SCAN+rVV10": {"band_edges_from_the_vacuum_on_a_2x2_mesh_through_Gamma_eV": [-5.46, -1.36]}, "other_runs": "Those of the lone adatom, the clean slab and the other references are in this pair's record of two atoms, and each smaller cluster's in its own.", "notes_on_the_results": {"doubts": ["The program questioned the state or energy of the free atom in PBEsol (fractionally_occupied_shell) and the free atom in rev-vdW-DF2 (fractionally_occupied_shell)."]}, "run_times": ["relaxations with a learned potential, and not DFT, 5 runs (100 atoms): 1 to 16 s each on one shared H100.", "search for a cluster's structures on the learned potential PET-MAD-S v1.6.0 (100 atoms): 345 s on 8 vCPUs (AMD EPYC).", "search for a cluster's structures on the learned potential PET-OMat-S v1.0.0 (100 atoms): 360 s on 8 vCPUs (AMD EPYC).", "r²SCAN+rVV10 points of a first look at a cluster, in the DFT code, 5 runs (100 atoms): 15 to 25 s each on one H100.", "r²SCAN+rVV10 points of a first look at a cluster (first steps chosen on PET-MAD-S v1.6.0, corrected to them), in the DFT code, 3 runs (100 atoms): 26 to 30 s each on one H100.", "r²SCAN+rVV10 points of a first look at a cluster (first steps chosen on PET-OMat-S v1.0.0, corrected to them), in the DFT code, 5 runs (100 atoms): 22 to 32 s each on one H100.", "r²SCAN+rVV10 points that relax a cluster (first steps chosen on PET-MAD-S v1.6.0, corrected to them), in the DFT code (100 atoms): 29 s on one H100.", "r²SCAN+rVV10 points that relax a cluster (first steps chosen on PET-OMat-S v1.0.0, corrected to them), in the DFT code, 4 runs (100 atoms): 18 to 51 s each on one H100.", "r²SCAN+rVV10 points that relax a cluster, in the DFT code (100 atoms): 49 s on one H100.", "r²SCAN+rVV10 points that relax a cluster, with the search for lower states (first steps chosen on PET-MAD-S v1.6.0, corrected to them), in the DFT code (100 atoms): 48 s on one H100.", "r²SCAN+rVV10 points that relax a cluster, with the search for lower states (first steps chosen on PET-OMat-S v1.0.0, corrected to them), in the DFT code (100 atoms): 42 s on one H100.", "PBEsol points that relax a cluster, with the search for lower states (first steps chosen on PET-MAD-S v1.6.0, corrected to them), in the DFT code (100 atoms): 32 s on one H100.", "rev-vdW-DF2 points that relax a cluster, with the search for lower states (first steps chosen on PET-MAD-S v1.6.0, corrected to them), in the DFT code (100 atoms): 37 s on one H100.", "HSE06+D3(BJ) single point of a cluster on its slab, with the search for lower states, in the DFT code, 2 runs (100 atoms): 98 to 121 s each on one H100.", "r²SCAN+rVV10 single points of a cluster lifted off its slab, with the search for lower states, in the DFT code, 2 runs (4 atoms): 12 to 15 s each on one H100.", "PBEsol points that relax a cluster, with the search for lower states (first steps chosen on PET-OMat-S v1.0.0, corrected to them), in the DFT code (100 atoms): 33 s on one H100.", "rev-vdW-DF2 points that relax a cluster, with the search for lower states (first steps chosen on PET-OMat-S v1.0.0, corrected to them), in the DFT code (100 atoms): 34 s on one H100."]}